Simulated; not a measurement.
{"formula": "Ba5GaRh2O11", "space_group": "Pnma", "property": "orbital make-up of the electronic states", "method": {"name": "r²SCAN, with Löwdin's projections of the states", "program": "our DFT code", "known_error": "In our tests on 61 crystals, our DFT code and VASP agreed within 0.05 eV on a centre and 1 point on a share nine times in ten, but another choice of orbitals often changes a share by 10 to 60% of itself, and typically moves a centre by 0.1 eV, or by 0.3 for an early metal's d and 0.7 for a metal's p."}, "notes": ["Our DFT code projects the states on free atoms' orbitals, made orthogonal by Löwdin's method, and our own script averages over energy, so counts and shares are approximate.", "A shell's centre is the mean energy of the middle 80% of its filled states, over all its element's atoms, and its marks are the means around their 10% and 90% points. Its count includes its share of the bonds, so a formally empty shell has one too.", "What a shell has below the lowest energy that is counted, as in the 2s bands of N, O and F, is left out, so its count can be short.", "Energies are from the valence-band top, and states are counted down to −12 eV, or −17 for Ba 5p and Ga 4s. A shell may have gaps between its marks, so its centre is a mean and needn't be a level. Weight in a distant band can pull a mark far out, and the centre too.", "The shares of the highest filled and the lowest empty state are means over any states that are degenerate with them. Those within 0.3 eV can differ, since a flatter band nearby can outweigh that state.", "The rest of the states lies in shells that aren't named, such as most elements' outer s, or in no orbital, as between the atoms. Most metals' empty p shells aren't projected on, so their neighbours' counts and shares take in part of that weight.", "The empty d shell of Ba is projected on for the shares, and not for the counts.", "The d shell of Ba is wide enough to take in part of the neighbours' states, so its weight in the filled states can be too high.", "These states are calculated without spin–orbit coupling, which would split Ba 5p.", "The remaining notes are on the crystal's structure and ground state.", "r²SCAN can choose the wrong magnetic order, or give one to a crystal that really has none."], "caution": "The crystal's structure or ground state is in some doubt; see the notes after the results.", "structure": {"cell": {"a": 18.891, "b": 5.808, "c": 11.094}, "sites": [["Ba", "4c", 0.0273, 0.25, 0.1053], ["Ba", "4c", 0.0681, 0.25, 0.4724], ["Ba", "4c", 0.2474, 0.25, 0.8731], ["Ba", "4c", 0.3295, 0.25, 0.5509], ["Ba", "4c", 0.3637, 0.25, 0.1944], ["Ga", "4c", 0.1904, 0.25, 0.2418], ["Rh", "4c", 0.0666, 0.25, 0.7931], ["Rh", "4c", 0.4372, 0.25, 0.7986], ["O", "4c", 0.1494, 0.25, 0.6907], ["O", "4c", 0.2323, 0.25, 0.0949], ["O", "4c", 0.2521, 0.25, 0.366], ["O", "4c", 0.4108, 0.25, 0.9651], ["O", "4c", 0.4709, 0.25, 0.6251], ["O", "8d", 0.0148, 0.0209, 0.6812], ["O", "8d", 0.1004, 0.0169, 0.9008], ["O", "8d", 0.1349, 0.5088, 0.2553]], "relaxed_in": "r²SCAN", "starting_structure": "a guess, made by putting other elements into another crystal's structure, and relaxing or resizing it with learned potentials"}, "values": {"filled_shells": {"Ba 5p": {"electrons_per_atom": 5.9, "centre_eV": -11.61, "lower_mark_eV": -12.1, "upper_mark_eV": -10.5}, "Ga 4s": {"electrons_per_atom": 0.4, "centre_eV": -6.14, "lower_mark_eV": -7.3, "upper_mark_eV": -3.8}, "Ga 4p": {"electrons_per_atom": 0.8, "centre_eV": -3.81, "lower_mark_eV": -7.8, "upper_mark_eV": -2.2}, "Rh 4d": {"electrons_per_atom": 6.8, "centre_eV": -3.93, "lower_mark_eV": -6.1, "upper_mark_eV": -0.4}, "O 2p": {"electrons_per_atom": 5.1, "centre_eV": -2.79, "lower_mark_eV": -5.6, "upper_mark_eV": -1.1}}, "shares_within_0.3_eV_of_the_valence_band_top_percent": {"O 2p": 48, "Rh 4d": 45, "Ba 5d": 5, "the rest": 3}, "shares_within_0.3_eV_of_the_conduction_band_bottom_percent": {"Rh 4d": 48, "O 2p": 44, "Ba 5d": 5, "the rest": 3}, "shares_of_the_highest_filled_state_percent": {"O 2p": 53, "Rh 4d": 41, "Ba 5d": 3, "the rest": 3}, "shares_of_the_lowest_empty_state_percent": {"Rh 4d": 49, "O 2p": 42, "Ba 5d": 5, "the rest": 4}, "other_spins_edge_below_the_valence_band_top_eV": 0.34, "other_spins_edge_above_the_conduction_band_bottom_eV": 2.07, "top_and_bottom_have_opposite_spins": false}, "ground_state": {"method": "r²SCAN", "program": "our DFT code", "energy_above_hull_meV_per_atom": 0, "magnetic_order": "ferromagnetic", "kind_of_order_is_decided_in_this_method": false}, "notes_on_the_results": {"notes": ["The highest energy at which Ba 5p holds most of the states is −11.01 eV, and the next band begins 4.15 eV above that.", "The remaining notes are on the crystal's structure and ground state.", "The magnetic order is undecided, since the lowest states are too close to rank with confidence.", "The gap depends on the order: in r²SCAN and on the same k-points, another state, with opposed spins and no net moment, has a gap that is 0.10 eV wider.", "Without a U, the gap in r²SCAN of a compound with moments on an open d shell can be several times too narrow.", "The ground state leaves out spin–orbit coupling, which is strong on Rh, and can change or remove the moments, and with them the order and any gap."]}, "run_times": {"this_property": ["Our DFT code, r²SCAN single point with density of states, 2 runs (76 atoms, 45 k-points, 150-point k-mesh for the density of states, spin-polarised): 10 to 22 min each on 16 vCPUs.", "Of these, the runs added for the analysis of the shells (methods run: r²SCAN) used 5.9 vCPU-hours.", "Of these, the runs added for the analysis of the band edges (methods run: r²SCAN) used 2.8 vCPU-hours.", "A calculation may also rest on runs that weren't added for it."]}}